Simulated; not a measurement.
{"formula": "Hf2AlSn", "space_group": "P2_1/m", "property": "orbital make-up of the electronic states", "method": {"name": "r²SCAN, with Löwdin's projections of the states", "program": "our DFT code", "known_error": "In our tests on 61 crystals, our DFT code and VASP agreed within 0.05 eV on a centre and 1 point on a share nine times in ten, but another choice of orbitals often changes a share by 10 to 60% of itself, and typically moves a centre by 0.1 eV, or by 0.3 for an early metal's d and 0.7 for a metal's p."}, "notes": ["Our DFT code projects the states on free atoms' orbitals, made orthogonal by Löwdin's method, and our own script averages over energy, so counts and shares are approximate.", "A shell's centre is the mean energy of the middle 80% of its filled states, over all its element's atoms, and its marks are the means around their 10% and 90% points. Its count includes its share of the bonds, so a formally empty shell has one too.", "Energies are from the Fermi level, and states are counted down to −17 eV. A shell may have gaps between its marks, so its centre is a mean and needn't be a level. Weight in a distant band can pull a mark far out, and the centre too.", "Densities of states are of both spins, and are converged to about 5%, except beside narrow peaks and in dips. Those at the Fermi level are averaged over about 0.1 eV, so beside a steep edge they take in its tail.", "The rest of the states lies in shells that aren't named, such as most elements' outer s, or in no orbital, as between the atoms. Most metals' empty p shells aren't projected on, so their neighbours' counts and shares take in part of that weight.", "These states are calculated without spin–orbit coupling, which would split Hf 5d and Sn 5p."], "structure": {"cell": {"a": 5.636, "b": 4.011, "c": 7.817, "beta": 110.72}, "sites": [["Hf", "2e", 0.2437, 0.25, 0.4337], ["Hf", "2e", 0.6903, 0.25, 0.9183], ["Al", "2e", 0.6307, 0.25, 0.2936], ["Sn", "2e", 0.1107, 0.25, 0.7902]], "relaxed_in": "r²SCAN", "starting_structure": "a guess, made by putting other elements into a known structure and scaling its cell"}, "values": {"filled_shells": {"Hf 5d": {"electrons_per_atom": 3.2, "centre_eV": -1.89, "lower_mark_eV": -5.4, "upper_mark_eV": -0.4}, "Al 3p": {"electrons_per_atom": 2.4, "centre_eV": -2.95, "lower_mark_eV": -7.7, "upper_mark_eV": -0.9}, "Sn 5s": {"electrons_per_atom": 1.2, "centre_eV": -8.36, "lower_mark_eV": -10.0, "upper_mark_eV": -4.4}, "Sn 5p": {"electrons_per_atom": 2.9, "centre_eV": -3.35, "lower_mark_eV": -6.2, "upper_mark_eV": -1.4}}, "states_at_the_fermi_level_per_eV_per_atom": 0.44, "mean_states_per_eV_per_atom_in_ranges_from_the_fermi_level": {"−1.5 to 0 eV": 0.68, "−0.3 to 0 eV": 0.48, "0 to 0.3 eV": 0.43, "0 to 1.5 eV": 0.41}, "shares_at_the_fermi_level_percent": {"Hf 5d": 84, "Al 3p": 6, "Sn 5p": 5, "the rest": 5}, "states_at_the_fermi_level_per_eV_per_atom_of_its_element": {"Hf 5d": 0.73, "Al 3p": 0.098, "Sn 5s": 0.007, "Sn 5p": 0.086}}, "ground_state": {"method": "r²SCAN", "program": "our DFT code", "energy_above_hull_meV_per_atom": 109, "magnetic_order": "none"}, "notes_on_the_results": {"notes": ["Within 1.5 eV of the Fermi level the density of states, per eV and atom and averaged over about 0.1 eV, is highest (0.89) at the lower end of that range. Within 1.5 eV of the Fermi level it is lowest (0.23) at +0.65 eV."]}, "run_times": {"this_property": ["Our DFT code, r²SCAN single point with density of states (8 atoms, 315 k-points, 1,872-point k-mesh for the density of states): 37 s on 16 vCPUs (AMD EPYC)."]}}